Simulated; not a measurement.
{"series": "O replaced by S, on bare amorphous HfO₂", "what_changes": "the coverage", "about": "These values are gathered from the members' own records, and the series may have further members that aren't given here. A pair of members is compared in the methods that have both. The methods disagree on it if two put it in opposite orders, each by more than any stated margin, and it's otherwise too close to tell if one is within that margin. Signs are counted likewise. A percentage is null where the mean size is within the margin. Agreement between methods doesn't show that they're right.", "quantities": [{"quantity": "the mean energy of O(surface) + H₂S(g) → S(surface) + H₂O(g), in eV", "methods_and_checks": ["r²SCAN+rVV10, on the lowest structures that a search on learned potentials and DFT's relaxations found. A mean or a change counts from the starting surface. RPBE, rev-vdW-DF2 and HSE06 are single points on the r²SCAN+rVV10 structures and lattice, and of those only rev-vdW-DF2 has dispersion. The cell keeps the untreated lattice, so a modified layer can be strained. Energies have no zero-point, thermal or spin–orbit terms, and none is a barrier. These values haven't been checked against measurements."], "members": [{"member": "0.8 per nm²", "note": "The added atoms lie on the surface, and break none of its back bonds.", "r²SCAN+rVV10": -0.44, "RPBE": -0.21, "rev-vdW-DF2": -0.32, "HSE06": -0.45}, {"member": "2.5 per nm²", "note": "Back bonds broken in the cell, besides those of the atoms that were exchanged: 4. Added atoms that lie beneath a neighbour: 0. Atoms other than H, N, O, S and halogens that lie over 1.2 Å from the starting places that they best match: 1 Hf (up to 1.7 Å). New bonds among the surface's own atoms: 3 Hf–O.", "r²SCAN+rVV10": -0.16, "RPBE": -0.04, "rev-vdW-DF2": -0.08, "HSE06": -0.23}, {"member": "5.0 per nm²", "note": "Back bonds broken in the cell, besides those of the atoms that were exchanged: 3. Added atoms that lie beneath a neighbour: 0. Atoms other than H, N, O, S and halogens that lie over 1.2 Å from the starting places that they best match: 1 Hf (up to 1.8 Å). New bonds among the surface's own atoms: 2 Hf–O.", "r²SCAN+rVV10": 0.14, "RPBE": 0.23, "rev-vdW-DF2": 0.19, "HSE06": 0.09}, {"member": "7.5 per nm²", "note": "Back bonds broken in the cell, besides those of the atoms that were exchanged: 3. Added atoms that lie beneath a neighbour: 2. Atoms other than H, N, O, S and halogens that lie over 1.2 Å from the starting places that they best match: 1 Hf (up to 2.0 Å; 1 lifted by over 1.5 Å, and at most 1.6). New bonds among the surface's own atoms: 2 Hf–O. Its own record lists a doubt.", "r²SCAN+rVV10": 0.39, "RPBE": 0.43, "rev-vdW-DF2": 0.39, "HSE06": 0.33}, {"member": "10.0 per nm²", "note": "Back bonds broken in the cell, besides those of the atoms that were exchanged: 2. Added atoms that lie beneath a neighbour: 4. Atoms other than H, N, O, S and halogens that lie over 1.2 Å from the starting places that they best match: 2 Hf (up to 2.3 Å; 1 lifted by over 1.5 Å, and at most 2.1). New bonds among the surface's own atoms: 1 Hf–O. Its own record lists a doubt.", "r²SCAN+rVV10": 0.53, "RPBE": 0.54, "rev-vdW-DF2": 0.51, "HSE06": 0.47}], "agreement": {"margin": 0.03, "all methods": {"on_each_member's_sign": {"agree": 5, "disagree": 0}, "on_each_pair's_order": {"agree": 10, "disagree": 0}}, "RPBE against r²SCAN+rVV10": {"on_each_member's_sign": {"agree": 5, "disagree": 0}, "on_each_pair's_order": {"agree": 10, "disagree": 0}, "mean_difference": 0.098, "mean_absolute_difference_as_percent_of_the_mean_size": 29.5, "mean_absolute_difference_in_changes_between_members_as_percent_of_their_mean_size": 20.9}, "rev-vdW-DF2 against r²SCAN+rVV10": {"on_each_member's_sign": {"agree": 5, "disagree": 0}, "on_each_pair's_order": {"agree": 10, "disagree": 0}, "mean_difference": 0.046, "mean_absolute_difference_as_percent_of_the_mean_size": 16.3, "mean_absolute_difference_in_changes_between_members_as_percent_of_their_mean_size": 14.5}, "HSE06 against r²SCAN+rVV10": {"on_each_member's_sign": {"agree": 5, "disagree": 0}, "on_each_pair's_order": {"agree": 10, "disagree": 0}, "mean_difference": -0.05, "mean_absolute_difference_as_percent_of_the_mean_size": 15.1, "mean_absolute_difference_in_changes_between_members_as_percent_of_their_mean_size": 5.2}}}, {"quantity": "the rise of the vacuum level over the slab's inside, in eV", "methods_and_checks": [{"for": ["0.8 per nm²"], "about": "r²SCAN+rVV10, on the lowest structures that a search on learned potentials and DFT's relaxations found. A mean or a change counts from the starting surface. RPBE, rev-vdW-DF2 and HSE06 are single points on the r²SCAN+rVV10 structures and lattice, and of those only rev-vdW-DF2 has dispersion. The cell keeps the untreated lattice, so a modified layer can be strained. Energies have no zero-point, thermal or spin–orbit terms, and none is a barrier. These values haven't been checked against measurements."}, {"for": ["2.5 per nm²", "5.0 per nm²", "7.5 per nm²", "10.0 per nm²"], "about": "r²SCAN+rVV10, on the lowest structures that a search on learned potentials and DFT's relaxations found. A mean or a change counts from the starting surface. RPBE, rev-vdW-DF2 and HSE06 are single points on the r²SCAN+rVV10 structures and lattice, and of those only rev-vdW-DF2 has dispersion. The cell keeps the untreated lattice, so a modified layer can be strained. Energies have no zero-point, thermal or spin–orbit terms, and none is a barrier. These values haven't been checked against measurements. A rebuilt layer's shift of levels depends on the structure that its search ended in, which all the methods share. In 76 such layers a second search moved it by a mean 22% (0.24 eV) in r²SCAN+rVV10, and by up to 2 eV, with a change of sign. It moved 78 plain overlayers' shifts by a mean 4%, and seven of those by 0.05 to 0.5 eV."}], "members": [{"member": "0.8 per nm²", "r²SCAN+rVV10": 0.07, "RPBE": 0.07, "rev-vdW-DF2": 0.05, "HSE06": 0.06}, {"member": "2.5 per nm²", "r²SCAN+rVV10": 0.35, "RPBE": 0.37, "rev-vdW-DF2": 0.3, "HSE06": 0.33}, {"member": "5.0 per nm²", "r²SCAN+rVV10": 0.92, "RPBE": 0.94, "rev-vdW-DF2": 0.82, "HSE06": 0.93}, {"member": "7.5 per nm²", "note": "Its own record lists a doubt.", "r²SCAN+rVV10": 1.1, "RPBE": 1.11, "rev-vdW-DF2": 0.97, "HSE06": 1.12}, {"member": "10.0 per nm²", "note": "Its own record lists a doubt.", "r²SCAN+rVV10": 1.49, "RPBE": 1.47, "rev-vdW-DF2": 1.33, "HSE06": 1.54}], "agreement": {"margin": 0.03, "all methods": {"on_each_member's_sign": {"agree": 5, "disagree": 0}, "on_each_pair's_order": {"agree": 10, "disagree": 0}}, "RPBE against r²SCAN+rVV10": {"on_each_member's_sign": {"agree": 5, "disagree": 0}, "on_each_pair's_order": {"agree": 10, "disagree": 0}, "mean_difference": 0.006, "mean_absolute_difference_as_percent_of_the_mean_size": 1.8, "mean_absolute_difference_in_changes_between_members_as_percent_of_their_mean_size": 2.8}, "rev-vdW-DF2 against r²SCAN+rVV10": {"on_each_member's_sign": {"agree": 5, "disagree": 0}, "on_each_pair's_order": {"agree": 10, "disagree": 0}, "mean_difference": -0.092, "mean_absolute_difference_as_percent_of_the_mean_size": 11.7, "mean_absolute_difference_in_changes_between_members_as_percent_of_their_mean_size": 10.0}, "HSE06 against r²SCAN+rVV10": {"on_each_member's_sign": {"agree": 5, "disagree": 0}, "on_each_pair's_order": {"agree": 10, "disagree": 0}, "mean_difference": 0.01, "mean_absolute_difference_as_percent_of_the_mean_size": 2.8, "mean_absolute_difference_in_changes_between_members_as_percent_of_their_mean_size": 4.7}}}]}